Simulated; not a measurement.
{"material": "Pnma Sr₃SiO(100) on I-42d SiO₂(100)", "family": "junctions of semiconductors and insulators", "design": {"substrate": "SiO2 I-42d", "film": "Sr3SiO", "fit": 1}, "method": "One abrupt interface between two stoichiometric slabs in vacuum, at 0 K, with the film strained to the substrate. Indices are on the axes of each space group's standard setting. Each crystal was relaxed beforehand in r²SCAN+rVV10 in VASP. The learned potential PET-MAD ranked its faces and endings, and with D3 chose the arrangement, and but for magnetic metals and some other magnets set the film's thinning and inner displacements and each slab's far face, which DFT holds as they are. r²SCAN+rVV10 in our DFT code (PAW, 480 eV, dipole correction) relaxed up to 6 Å on each side of the interface, and the same atoms of each slab alone, for up to three pairs of endings. The values are those of the pair with the highest work of separation less the cost of its two cuts, which is the potential's less what the bare slabs gain in DFT. That pair's bare substrate is then looked up in a table, made once beforehand, of the slabs that this library's calculations relaxed for the same cut of that face. The lowest in the same cell and on the same k-mesh is taken, unless one on another mesh, or in a smaller cell that tiles this one, is clearly lower. Any with more paired anions is passed over. The table's slab is run as it stands, in this cell and on this k-mesh, and here it's 1.08 J/m² lower than the search's own. So the work of separation, the substrate's bare levels and the dipole are that slab's. The bare film is the search's own, and may not be its lowest. The field that carries the joined cell's band edges to the interface is still fitted with the search's own slab. Band edges are those of the unstrained bulk crystals in HSE06, plus any spin–orbit shift, lined up by the atoms' potentials in each slab's middle, and followed to the interface along any field there. The spin–orbit shifts of Sr₃SiO are from r²SCAN in VASP.", "check_against_measurements": {"summary": "The valence offsets were compared with published measurements on 103 pairs, whatever face was measured, and the conduction offsets on 40, many of them derived from measured gaps. They were 0.91 and 0.93 eV off (root mean square). Half of the valence offsets were within 0.38 eV, but 19 missed by over 1 eV, and the worst by 3.9 eV. Sorted afterwards, those with a face that is said to be made neutral by a partly filled plane, or with a warning of a field, did no better than predicting no change, and those with a gap of over 6 eV were about 1.2 eV off. The work and the dipole are unchecked. About a fifth of the library was added after this comparison: most of its magnets, ordered alloys and semimetals, every crystal of over 24 atoms, and those with Pr, Nd or a noble gas.", "properties": {"valence offset": {"bar": "missed, with a mean error in a change of 0.92 eV, against a bar of 0.35 and 1.76 for predicting no change", "least_change_taken_as_resolved": "0.95 eV"}, "conduction offset": {"bar": "missed, with a mean error in a change of 0.70 eV, against a bar of 0.35 and 1.42 for predicting no change", "least_change_taken_as_resolved": "0.95 eV"}}}, "known_limit": "Our DFT code often warns that a k-mesh, which is shifted off Γ, lacks the crystal's symmetry. For 107 bulk crystals with that warning, the HSE06 gaps were within 0.1 eV of VASP's. Its effect on the slabs is untested.", "warnings": ["Nothing tests how far the two crystals would react in time, or whether this interface could be grown. Other faces, endings or oxygen contents can give very different values."], "caution": "Some of these results are doubtful; see the notes after them.", "substrate": {"formula": "SiO2", "space_group": "I-42d", "lattice_lengths_A": [4.886, 4.886, 7.298], "face": "(100)", "cells_in_the_ending": 1, "outer_planes_before_relaxing": "O, O at 0.7 Å, Si₂ at 1.2 Å, O at 1.7 Å (the cut goes through a plane of O₂, and leaves it partly filled, with O)", "on_the_relaxed_bare_face": "each element's outermost atom lies at a depth of 0.0 Å for O and 1.0 Å for Si", "hse06_gap_eV": 7.83, "r2scan_rvv10_gap_without_spin_orbit_coupling_eV": 6.53, "spin_orbit_coupling_included": false, "bare_ionisation_energy_eV": 9.79, "bare_electron_affinity_eV": 1.96}, "film": {"formula": "Sr3SiO", "space_group": "Pnma", "lattice_lengths_A": [7.107, 10.057, 7.12], "face": "(100)", "cells_in_the_ending": 1, "outer_planes_before_relaxing": "Sr₂, Sr₂Si₂O₂ at 1.6 Å", "on_the_relaxed_bare_face": "each element's outermost atom lies at a depth of 0.0 Å for Sr, 1.3 Å for O and 1.5 Å for Si", "note": "The lattice lengths are the unstrained crystal's, and the bare levels the strained film's.", "hse06_gap_eV": 0.68, "r2scan_rvv10_gap_without_spin_orbit_coupling_eV": 0.47, "spin_orbit_coupling_included": true, "bare_ionisation_energy_eV": 1.99, "bare_electron_affinity_eV": 1.3}, "fit": "1 cell of Sr₃SiO(100) on 2 of SiO₂(100), with [001] along [001], in 71.3 Å² and 166 atoms; the film is strained by +2.5% and −2.8% in the plane and +0.2% along its normal", "values": {"valence_offset_eV": 6.64, "conduction_offset_eV": -0.5, "work_of_separation_J_per_m2": 1.79, "shortest_distance_across_A": 2.3, "interface_dipole_eV": -1.16, "alignment": "straddling (type I), with the lower conduction edge in Sr₃SiO and the higher valence edge in Sr₃SiO"}, "standard_errors": {}, "definitions": {"valence_offset_eV": "The film's valence edge less the substrate's.", "conduction_offset_eV": "The film's conduction edge less the substrate's.", "work_of_separation_J_per_m2": "The energy to part the interface into two relaxed slabs, with the film still strained.", "shortest_distance_across_A": "The shortest distance between an atom of the substrate and one of the film.", "interface_dipole_eV": "How far joining raises the film's levels against the substrate's, from where a common vacuum level puts them."}, "search": ["the learned potential PET-MAD, with D3's dispersion, relaxed 32 placings, and has a work of separation of 3.00 J/m² for this one, against its own bare slabs", "SiO₂ ends, before relaxing and in one cell of its face, in O, O at 0.7 Å, Si₂ at 1.2 Å, O at 1.7 Å (the cut goes through a plane of O₂, and leaves it partly filled, with O)", "Sr₃SiO ends, before relaxing and in one cell of its face, in Sr₂, Sr₂Si₂O₂ at 1.6 Å"], "other_endings": [], "bonding": "shortest distance across 2.30 Å (Si–Si, the film's atom first); contacts within 1.17 times their covalent radii and 0.7 Å of both atoms' shortest: Si–Si 2.8 per nm² at 2.30 Å, Sr–O 14.0 per nm² at 2.36–2.93 Å", "structure": {"cell_A": [[0.0, 7.298, 0.0], [-9.771, 0.0, 0.0], [0.0, 0.0, 57.6]], "symbols": "O O Si Si O O O O Si Si O O O O Si Si O O O O Si Si O O O O Si Si O O O O Si Si O O O O Si Si O O O O Si Si O O O O Si Si O O O O Si Si O O O O Si Si O O O O Si Si O O O O Si Si O O O O Si Si O O O O Si Si O O O O Si Si O O Sr Sr Si Sr O O Sr Si Sr Sr Sr Sr Si Sr O O Sr Si Sr Sr Sr Sr Si Sr O O Sr Si Sr Sr Sr Sr Si Sr O O Sr Si Sr Sr Sr Sr Si Sr O O Sr Si Sr Sr Sr Sr Si Sr O O Sr Si Sr Sr Sr Sr Si Sr O O Sr Si Sr Sr", "substrate_atoms": 96, "positions_from_the_learned_potential_A": [[-0.8, 0.76, 7.21], [-3.82, 2.74, 7.88], [-5.05, 1.63, 8.27], [-2.72, 3.28, 8.85], [-1.26, 2.75, 9.0], [-3.02, 4.59, 9.67], [-4.34, 1.02, 9.65], [-1.14, 6.36, 10.32], [-2.4, 5.53, 10.88], [-9.73, 0.05, 10.83], [-3.59, 6.47, 11.37], [-0.53, 0.91, 12.07], [-1.92, 4.55, 12.06], [-3.66, 2.74, 12.77], [-0.0, 1.82, 13.3], [-2.44, 3.65, 13.3], [-1.22, 2.74, 13.82], [-2.97, 4.56, 14.52], [-4.36, 0.91, 14.52], [-1.22, 6.39, 15.21], [-2.44, 5.47, 15.74], [-4.89, 0.0, 15.74], [-3.66, 6.39, 16.27], [-0.53, 0.91, 16.96], [-1.92, 4.56, 16.96], [-3.66, 2.74, 17.66], [-0.0, 1.82, 18.18], [-2.44, 3.65, 18.18], [-1.22, 2.74, 18.71], [-2.97, 4.56, 19.4], [-4.36, 0.91, 19.4], [-1.22, 6.39, 20.1], [-2.44, 5.47, 20.63], [-4.89, 0.0, 20.63], [-3.66, 6.38, 21.18], [-0.52, 0.82, 21.93], [-1.91, 4.52, 21.82], [-3.87, 2.83, 22.54], [-0.12, 1.82, 23.11], [-2.56, 3.64, 22.99], [-1.44, 2.63, 23.6], [-3.01, 4.57, 24.24], [-4.41, 1.21, 24.52], [-1.27, 6.65, 24.67], [-2.35, 5.62, 25.31], [-5.02, 0.08, 25.64], [-3.67, 6.42, 25.87], [-1.71, 4.77, 26.48], [-5.68, 0.76, 7.21], [-8.7, 2.74, 7.88], [-0.17, 1.63, 8.27], [-7.6, 3.28, 8.85], [-6.15, 2.75, 9.0], [-7.91, 4.59, 9.67], [-9.23, 1.02, 9.65], [-6.03, 6.36, 10.32], [-7.28, 5.53, 10.88], [-4.84, 0.05, 10.83], [-8.48, 6.47, 11.37], [-5.41, 0.91, 12.07], [-6.8, 4.55, 12.06], [-8.55, 2.74, 12.77], [-4.89, 1.82, 13.3], [-7.33, 3.65, 13.3], [-6.11, 2.74, 13.82], [-7.86, 4.56, 14.52], [-9.24, 0.91, 14.52], [-6.11, 6.39, 15.21], [-7.33, 5.47, 15.74], [0.0, 0.0, 15.74], [-8.55, 6.39, 16.27], [-5.41, 0.91, 16.96], [-6.8, 4.56, 16.96], [-8.55, 2.74, 17.66], [-4.89, 1.82, 18.18], [-7.33, 3.65, 18.18], [-6.11, 2.74, 18.71], [-7.86, 4.56, 19.4], [-9.24, 0.91, 19.4], [-6.11, 6.39, 20.1], [-7.33, 5.47, 20.63], [0.0, 0.0, 20.63], [-8.55, 6.38, 21.18], [-5.4, 0.83, 21.93], [-6.79, 4.51, 21.81], [-8.75, 2.81, 22.53], [-5.0, 1.83, 23.12], [-7.45, 3.64, 22.97], [-6.34, 2.64, 23.61], [-7.93, 4.59, 24.2], [-9.3, 1.2, 24.51], [-6.15, 6.65, 24.65], [-7.25, 5.63, 25.26], [-0.14, 0.09, 25.65], [-8.56, 6.43, 25.86], [-6.6, 4.75, 26.41], [-3.19, 5.69, 50.39], [-8.26, 5.69, 50.39], [-5.72, 6.72, 48.9], [-0.84, 2.87, 49.43], [-3.2, 3.56, 49.13], [-8.25, 3.55, 49.13], [-5.72, 3.45, 49.08], [-0.84, 6.93, 48.81], [-3.46, 1.27, 47.6], [-7.98, 1.27, 47.6], [-3.0, 4.89, 47.06], [-8.45, 4.89, 47.06], [-5.72, 3.26, 45.69], [-0.83, 0.1, 45.53], [-3.27, 6.97, 45.52], [-8.17, 6.97, 45.51], [-5.72, 6.56, 45.55], [-0.84, 3.26, 45.36], [-3.57, 1.66, 43.94], [-7.87, 1.66, 43.94], [-2.99, 5.31, 43.6], [-8.45, 5.31, 43.6], [-5.73, 6.94, 42.1], [-0.84, 2.86, 42.04], [-3.28, 3.3, 41.99], [-8.17, 3.31, 41.99], [-5.72, 3.74, 41.95], [-0.83, 6.97, 41.88], [-3.57, 1.3, 40.38], [-7.88, 1.3, 40.38], [-2.99, 4.95, 40.05], [-8.46, 4.94, 40.04], [-5.72, 3.32, 38.54], [-0.84, 0.09, 38.48], [-3.28, 6.95, 38.43], [-8.17, 6.95, 38.43], [-5.72, 6.51, 38.39], [-0.85, 3.29, 38.32], [-3.57, 1.66, 36.82], [-7.87, 1.66, 36.82], [-2.99, 5.31, 36.48], [-8.45, 5.31, 36.48], [-5.73, 6.94, 34.98], [-0.84, 2.86, 34.92], [-3.28, 3.3, 34.87], [-8.17, 3.31, 34.87], [-5.72, 3.74, 34.83], [-0.83, 6.97, 34.76], [-3.57, 1.3, 33.26], [-7.88, 1.3, 33.26], [-2.99, 4.95, 32.93], [-8.46, 4.94, 32.92], [-5.76, 3.33, 31.72], [-0.83, 7.25, 31.29], [-3.3, 7.05, 31.13], [-8.13, 7.06, 31.12], [-5.72, 6.59, 31.28], [-0.86, 3.07, 31.71], [-3.45, 2.08, 30.01], [-8.09, 2.08, 29.98], [-3.2, 6.26, 28.38], [-8.14, 6.26, 28.37], [-5.66, 0.88, 27.73], [-0.89, 3.9, 28.64], [-3.42, 3.88, 28.42], [-8.31, 3.89, 28.42], [-5.77, 3.94, 28.49], [-0.75, 0.9, 27.75], [-3.08, 2.67, 26.27], [-8.04, 2.7, 26.26]], "relaxed_positions_A": [[-0.8, 0.76, 7.21], [-3.82, 2.74, 7.88], [-5.05, 1.63, 8.27], [-2.72, 3.28, 8.85], [-1.26, 2.75, 9.0], [-3.02, 4.59, 9.67], [-4.34, 1.02, 9.65], [-1.14, 6.36, 10.32], [-2.4, 5.53, 10.88], [-9.73, 0.05, 10.83], [-3.59, 6.47, 11.37], [-0.53, 0.91, 12.07], [-1.92, 4.55, 12.06], [-3.66, 2.74, 12.77], [0.0, 1.82, 13.3], [-2.44, 3.65, 13.3], [-1.22, 2.74, 13.82], [-2.97, 4.56, 14.52], [-4.36, 0.91, 14.52], [-1.22, 6.39, 15.21], [-2.44, 5.47, 15.74], [-4.89, 0.0, 15.74], [-3.66, 6.39, 16.27], [-0.53, 0.91, 16.96], [-1.92, 4.56, 16.96], [-3.66, 2.74, 17.66], [0.0, 1.82, 18.18], [-2.44, 3.65, 18.18], [-1.22, 2.74, 18.71], [-2.97, 4.56, 19.4], [-4.36, 0.91, 19.4], [-1.22, 6.39, 20.1], [-2.44, 5.47, 20.63], [-4.89, 0.0, 20.63], [-3.66, 6.38, 21.15], [-0.52, 0.83, 21.91], [-1.91, 4.5, 21.79], [-3.86, 2.82, 22.52], [-0.11, 1.81, 23.13], [-2.56, 3.65, 22.98], [-1.44, 2.64, 23.58], [-3.03, 4.62, 24.18], [-4.41, 1.19, 24.51], [-1.26, 6.65, 24.67], [-2.35, 5.62, 25.3], [-5.03, 0.08, 25.68], [-3.68, 6.41, 25.88], [-1.67, 4.69, 26.38], [-5.68, 0.76, 7.21], [-8.7, 2.74, 7.88], [-0.17, 1.63, 8.27], [-7.6, 3.28, 8.85], [-6.15, 2.75, 9.0], [-7.91, 4.59, 9.67], [-9.23, 1.02, 9.65], [-6.03, 6.36, 10.32], [-7.28, 5.53, 10.88], [-4.84, 0.05, 10.83], [-8.48, 6.47, 11.37], [-5.41, 0.91, 12.07], [-6.8, 4.55, 12.06], [-8.55, 2.74, 12.77], [-4.89, 1.82, 13.3], [-7.33, 3.65, 13.3], [-6.11, 2.74, 13.82], [-7.86, 4.56, 14.52], [-9.24, 0.91, 14.52], [-6.11, 6.39, 15.21], [-7.33, 5.47, 15.74], [0.0, 0.0, 15.74], [-8.55, 6.39, 16.27], [-5.41, 0.91, 16.96], [-6.8, 4.56, 16.96], [-8.55, 2.74, 17.66], [-4.89, 1.82, 18.18], [-7.33, 3.65, 18.18], [-6.11, 2.74, 18.71], [-7.86, 4.56, 19.4], [-9.24, 0.91, 19.4], [-6.11, 6.39, 20.1], [-7.33, 5.47, 20.63], [0.0, 0.0, 20.63], [-8.54, 6.38, 21.15], [-5.4, 0.84, 21.92], [-6.79, 4.49, 21.77], [-8.74, 2.8, 22.51], [-5.0, 1.83, 23.13], [-7.45, 3.65, 22.97], [-6.33, 2.64, 23.58], [-7.94, 4.65, 24.13], [-9.29, 1.18, 24.5], [-6.15, 6.66, 24.66], [-7.25, 5.63, 25.26], [-0.14, 0.07, 25.68], [-8.56, 6.4, 25.88], [-6.55, 4.65, 26.29], [-3.19, 5.85, 50.41], [-8.26, 5.86, 50.42], [-5.72, 6.88, 48.93], [-0.84, 3.03, 49.45], [-3.2, 3.72, 49.15], [-8.25, 3.72, 49.16], [-5.73, 3.62, 49.11], [-0.84, 7.1, 48.83], [-3.46, 1.44, 47.63], [-7.98, 1.44, 47.63], [-3.0, 5.06, 47.09], [-8.45, 5.05, 47.09], [-5.73, 3.43, 45.72], [-0.84, 0.26, 45.55], [-3.27, 7.13, 45.54], [-8.18, 7.13, 45.54], [-5.72, 6.73, 45.58], [-0.84, 3.43, 45.39], [-3.57, 1.82, 43.97], [-7.88, 1.83, 43.97], [-2.99, 5.47, 43.63], [-8.45, 5.47, 43.62], [-5.73, 7.1, 42.13], [-0.84, 3.03, 42.06], [-3.29, 3.47, 42.02], [-8.17, 3.47, 42.02], [-5.73, 3.91, 41.97], [-0.84, 7.13, 41.91], [-3.58, 1.46, 40.41], [-7.89, 1.46, 40.41], [-3.0, 5.11, 40.07], [-8.46, 5.11, 40.06], [-5.73, 3.48, 38.57], [-0.84, 0.26, 38.5], [-3.28, 7.12, 38.46], [-8.17, 7.12, 38.46], [-5.73, 6.68, 38.41], [-0.85, 3.45, 38.35], [-3.57, 1.82, 36.85], [-7.88, 1.83, 36.85], [-2.99, 5.47, 36.51], [-8.45, 5.47, 36.5], [-5.73, 7.1, 35.01], [-0.84, 3.03, 34.94], [-3.29, 3.47, 34.9], [-8.17, 3.47, 34.9], [-5.73, 3.91, 34.85], [-0.84, 7.13, 34.79], [-3.58, 1.46, 33.29], [-7.89, 1.46, 33.29], [-3.0, 5.11, 32.95], [-8.46, 5.11, 32.94], [-5.76, 3.53, 31.66], [-0.84, 7.38, 31.37], [-3.31, 7.21, 31.14], [-8.13, 7.21, 31.13], [-5.72, 6.76, 31.38], [-0.86, 3.23, 31.66], [-3.44, 2.21, 30.03], [-8.1, 2.21, 30.0], [-3.2, 6.29, 28.55], [-8.14, 6.29, 28.59], [-5.65, 0.86, 27.75], [-0.87, 3.94, 28.55], [-3.4, 3.9, 28.34], [-8.29, 3.91, 28.33], [-5.75, 4.0, 28.41], [-0.75, 0.89, 27.74], [-3.08, 2.65, 26.3], [-8.03, 2.67, 26.29]], "largest_force_eV_per_A": 0.052}, "notes_on_the_results": {"warnings": ["Alone, the slab of SiO₂ has states deep in its gap, as a face that isn't fully reconstructed does. Its bare levels, the dipole and the work may therefore be far from a real surface's, and so may the line-up where the crystals hardly bond.", "The joined cell has rearranged, moving an atom of Sr in Sr₃SiO by 1.3 Å, and another search could end elsewhere.", "Alone, the slab of SiO₂ has rearranged, moving an atom of O by 2.1 Å. Its bare levels are that slab's, and the work is measured against it.", "The method joins the film to the table's slab again only where under 0.5 J/m² of work is left, so this joined cell is the search's own, and may not be the lowest. A lower one would have a higher work, and could have another line-up and dipole.", "The comparison with measurements had each search's own bare slabs and joined cell, so it doesn't test a work that is found this way."]}, "run_times": ["structure search with the learned potential PET-MAD and D3 (166 atoms): 348 s on 16 vCPUs (Intel Xeon).", "r²SCAN+rVV10 potentials and edges of a bulk crystal in our DFT code, 2 runs (6 to 20 atoms): 6 to 8 s each on 16 vCPUs (AMD EPYC).", "HSE06 band edges of a bulk crystal in our DFT code (6 atoms): 8 s on 16 vCPUs (AMD EPYC).", "HSE06 band edges of a bulk crystal in our DFT code (20 atoms): 11 s on 60 vCPUs (AMD EPYC).", "r²SCAN+rVV10 relaxation of a slab in our DFT code, 3 runs (70 to 166 atoms): 46 to 451 s each on 16 vCPUs (AMD EPYC, Intel Xeon).", "r²SCAN+rVV10 single point of a slab in our DFT code, 3 runs (70 to 166 atoms): 34 to 220 s each on 16 vCPUs (AMD EPYC, Intel Xeon).", "r²SCAN+rVV10 single point of the table's slab in our DFT code (96 atoms): 43 s on 16 vCPUs (Intel Xeon).", "HSE06 band edges of SiO₂, at listed points and over the zone, in our DFT code (6 atoms): 9 s on 16 vCPUs (AMD EPYC).", "HSE06 band edges of Sr₃SiO, at listed points and over the zone, in our DFT code (20 atoms): 14 s on 16 vCPUs (Intel Xeon)."]}